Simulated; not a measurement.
{"series": "Adsorption of acetone on TiN(111)", "what_changes": "how the surface is ended", "about": "These values are gathered from the members' own records, and the series may have further members that aren't given here. A pair of members is compared in the methods that have both. The methods disagree on it if two put it in opposite orders, each by more than any stated margin, and it's otherwise too close to tell if one is within that margin. Signs are counted likewise. A percentage is null where the mean size is within the margin. Agreement between methods doesn't show that they're right.", "quantities": [{"quantity": "adsorption energy, in eV", "methods_and_checks": ["Plane-wave PAW DFT, with one adsorbate in a periodic slab's cell. A learned potential proposed the poses, r²SCAN+rVV10 relaxed the best, and the other functionals took its lowest structure, which they relaxed again on metals and left as it was elsewhere, so another form may be lower in them. Each value is for the lowest structure found in which the adsorbate stays whole, counted from the clean slab and the free adsorbate, and is negative for binding. A member that reacted in every start, or in effect in its lowest structure, is missing. Reactions weren't searched for and no barrier was calculated, so a member with no remark on a lower product may be only metastable too. Members can also differ in their cell, as each one's coverage shows, and unlike surfaces in their slab's thickness and in how fully they're ended."], "members": [{"member": "TiN(111), with a full layer of NH in the places of the next N", "note": "1.1 per nm²; no bond to the surface; its class is unchecked against measurements", "r²SCAN+rVV10": -0.43, "rev-vdW-DF2": -0.36, "vdW-DF2": -0.38}, {"member": "TiN(111), with a full layer of O in the places of the next N", "note": "1.1 per nm²; O bonded to the surface's Ti at 1.96 Å, with 3 Ti–N bonds of the slab opened; its class is unchecked against measurements", "r²SCAN+rVV10": -0.75, "rev-vdW-DF2": -0.66, "vdW-DF2": -1.27}, {"member": "TiN(111), with a full layer of O in the places of the next N, and H on one O in three", "note": "1.1 per nm²; hydrogen-bonded; its class is unchecked against measurements", "r²SCAN+rVV10": -0.69, "rev-vdW-DF2": -0.62, "vdW-DF2": -0.6}], "agreement": {"margin": 0.05, "all methods": {"on_each_member's_sign": {"agree": 3, "disagree": 0}, "on_each_pair's_order": {"agree": 2, "disagree": 0, "too_close_to_tell": 1}}, "rev-vdW-DF2 against r²SCAN+rVV10": {"on_each_member's_sign": {"agree": 3, "disagree": 0}, "on_each_pair's_order": {"agree": 2, "disagree": 0, "too_close_to_tell": 1}, "mean_difference": 0.0767, "mean_absolute_difference_as_percent_of_the_mean_size": 12.3, "mean_absolute_difference_in_changes_between_members_as_percent_of_their_mean_size": 6.3}, "vdW-DF2 against r²SCAN+rVV10": {"on_each_member's_sign": {"agree": 3, "disagree": 0}, "on_each_pair's_order": {"agree": 3, "disagree": 0}, "mean_difference": -0.127, "mean_absolute_difference_as_percent_of_the_mean_size": 35.3, "mean_absolute_difference_in_changes_between_members_as_percent_of_their_mean_size": 190.6}}}]}